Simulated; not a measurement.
{"material": "Pnma GdScO₃(100) on P2₁/c Ba₂TiO₄(10-1)", "family": "junctions of semiconductors and insulators", "design": {"substrate": "Ba2TiO4", "film": "GdScO3", "fit": 1}, "method": "One abrupt interface between two stoichiometric slabs in vacuum, at 0 K, with the film strained to the substrate. Indices are on the axes of each space group's standard setting. Each crystal was relaxed beforehand in r²SCAN+rVV10 in VASP. The learned potential PET-MAD ranked its faces and endings, and with D3 chose the arrangement, and but for magnetic metals and some other magnets set the film's thinning and inner displacements and each slab's far face, which DFT holds as they are. r²SCAN+rVV10 in our DFT code (PAW, 480 eV, dipole correction) relaxed up to 6 Å on each side of the interface, and the same atoms of each slab alone, for up to three pairs of endings. The values are those of the pair with the highest work of separation less the cost of its two cuts, which is the potential's less what the bare slabs gain in DFT. Band edges are those of the unstrained bulk crystals in HSE06, plus any spin–orbit shift from r²SCAN in VASP, lined up by the atoms' potentials in each slab's middle, and followed to the interface along any field there.", "check_against_measurements": {"summary": "The valence offsets were compared with published measurements on 103 pairs, whatever face was measured, and the conduction offsets on 40, many of them derived from measured gaps. They were 0.91 and 0.93 eV off (root mean square). Half of the valence offsets were within 0.38 eV, but 19 missed by over 1 eV, and the worst by 3.9 eV. Sorted afterwards, those with a face that is said to be made neutral by a partly filled plane, or with a warning of a field, did no better than predicting no change, and those with a gap of over 6 eV were about 1.2 eV off. The work and the dipole are unchecked. About a fifth of the library was added after this comparison: most of its magnets, ordered alloys and semimetals, every crystal of over 24 atoms, and those with Pr, Nd or a noble gas.", "properties": {"valence offset": {"bar": "missed, with a mean error in a change of 0.92 eV, against a bar of 0.35 and 1.76 for predicting no change", "least_change_taken_as_resolved": "0.95 eV"}, "conduction offset": {"bar": "missed, with a mean error in a change of 0.70 eV, against a bar of 0.35 and 1.42 for predicting no change", "least_change_taken_as_resolved": "0.95 eV"}}}, "known_limit": "Where our DFT code holds a lanthanide's 4f shell in the core, it uses pslibrary's PAW files with an added f projector. That projector was set by agreement with VASP, so a repeat in VASP isn't wholly independent.", "warnings": ["The 4f electrons of Gd are held in the core, as for a trivalent atom, by pslibrary's PAW files with an added f projector that was set by agreement with VASP.", "Only those faces of Ba₂TiO₄ that have small cells were tried, so it may have one of lower energy.", "Nothing tests how far the two crystals would react in time, or whether this interface could be grown. Other faces, endings or oxygen contents can give very different values."], "caution": "Some of these results are doubtful; see the notes after them.", "substrate": {"formula": "Ba2TiO4", "space_group": "P2_1/c", "lattice_lengths_A": [6.095, 7.654, 11.82], "face": "(10-1)", "cells_in_the_ending": 1, "outer_planes_before_relaxing": "O₂, O₂ at 1.2 Å, Ba₄Ti₂ at 1.5 Å, O₂ at 1.8 Å (the cut goes through a plane of O₄, and leaves it partly filled, with O₂)", "on_the_relaxed_bare_face": "each element's outermost atom lies at a depth of 0.0 Å for O, 0.5 Å for Ba and 1.2 Å for Ti", "hse06_gap_eV": 5.76, "r2scan_rvv10_gap_without_spin_orbit_coupling_eV": 4.77, "spin_orbit_coupling_included": true, "bare_ionisation_energy_eV": 6.07, "bare_electron_affinity_eV": 0.3}, "film": {"formula": "GdScO3", "space_group": "Pnma", "lattice_lengths_A": [5.74, 7.91, 5.451], "face": "(100)", "cells_in_the_ending": 1, "outer_planes_before_relaxing": "O₂, GdO at 0.8 Å, Sc₂O at 1.2 Å, Gd at 1.5 Å", "on_the_relaxed_bare_face": "each element's outermost atom lies at a depth of 0.0 Å for O, 0.6 Å for Gd and 0.9 Å for Sc", "note": "The lattice lengths are the unstrained crystal's, and the bare levels the strained film's.", "hse06_gap_eV": 6.28, "r2scan_rvv10_gap_without_spin_orbit_coupling_eV": 5.03, "spin_orbit_coupling_included": true, "bare_ionisation_energy_eV": 7.12, "bare_electron_affinity_eV": 0.84}, "fit": "2 cells of GdScO₃(100) on 1 of Ba₂TiO₄(10-1), with [010] along [010], in 80.3 Å² and 224 atoms; the film is strained by −3.2% and −3.7% in the plane and +2.5% along its normal", "values": {"valence_offset_eV": 0.21, "conduction_offset_eV": 0.73, "work_of_separation_J_per_m2": 1.69, "shortest_distance_across_A": 2.04, "interface_dipole_eV": 1.27, "alignment": "staggered (type II), with the lower conduction edge in Ba₂TiO₄ and the higher valence edge in GdScO₃"}, "standard_errors": {}, "definitions": {"valence_offset_eV": "The film's valence edge less the substrate's.", "conduction_offset_eV": "The film's conduction edge less the substrate's.", "work_of_separation_J_per_m2": "The energy to part the interface into two relaxed slabs, with the film still strained.", "shortest_distance_across_A": "The shortest distance between an atom of the substrate and one of the film.", "interface_dipole_eV": "How far joining raises the film's levels against the substrate's, from where a common vacuum level puts them."}, "search": ["the learned potential PET-MAD, with D3's dispersion, relaxed 32 placings, and has a work of separation of 1.75 J/m² for this one", "Ba₂TiO₄ ends, before relaxing and in one cell of its face, in O₂, O₂ at 1.2 Å, Ba₄Ti₂ at 1.5 Å, O₂ at 1.8 Å (the cut goes through a plane of O₄, and leaves it partly filled, with O₂)", "GdScO₃ ends, before relaxing and in one cell of its face, in O₂, GdO at 0.8 Å, Sc₂O at 1.2 Å, Gd at 1.5 Å", "the potential has no spin, and was given Y in place of Gd"], "other_endings": [], "bonding": "shortest distance across 2.04 Å (Sc–O, the film's atom first); contacts within 1.17 times their covalent radii and 0.7 Å of both atoms' shortest: Sc–O 2.5 per nm² at 2.04–2.06 Å, O–Ti 2.5 per nm² at 2.09–2.25 Å, Gd–O 5.0 per nm² at 2.35–2.58 Å, O–Ba 5.0 per nm² at 2.54–2.91 Å", "structure": {"cell_A": [[7.654, 0.0, 0.0], [0.0, 10.497, 0.0], [0.0, 0.0, 51.2]], "symbols": "O O O O Ba Ba Ti Ti Ba Ba O O O O O O O O Ba Ba Ti Ti Ba Ba O O O O O O O O Ba Ba Ti Ti Ba Ba O O O O O O O O Ba Ba Ti Ti Ba Ba O O O O O O O O Ba Ba Ti Ti Ba Ba O O O O O O O O Ba Ba Ti Ti Ba Ba O O O O O O Gd O Sc Sc O Gd O O O O Gd O Sc Sc O Gd O O O O Gd O Sc Sc O Gd O O O O Gd O Sc Sc O Gd O O O O Gd O Sc Sc O Gd O O O O Gd O Sc Sc O Gd O O O O Gd O Sc Sc O Gd O O O O Gd O Sc Sc O Gd O O O O Gd O Sc Sc O Gd O O O O Gd O Sc Sc O Gd O O O O Gd O Sc Sc O Gd O O O O Gd O Sc Sc O Gd O O O O Gd O Sc Sc O Gd O O O O Gd O Sc Sc O Gd O O", "substrate_atoms": 84, "positions_from_the_learned_potential_A": [[0.94, 0.41, 6.63], [4.83, 2.4, 6.75], [5.27, 5.27, 7.76], [3.7, 9.78, 7.36], [3.8, 7.31, 8.05], [6.05, 0.28, 7.58], [5.72, 3.52, 7.84], [1.97, 10.09, 7.85], [2.19, 2.6, 7.11], [0.02, 6.22, 8.28], [7.55, 3.46, 7.79], [1.31, 8.5, 8.42], [1.93, 0.83, 9.21], [5.3, 2.92, 9.5], [2.4, 5.77, 9.48], [5.89, 7.61, 9.54], [6.22, 10.44, 10.39], [7.56, 5.06, 10.7], [0.02, 2.29, 10.68], [4.98, 5.15, 10.85], [5.53, 8.81, 10.86], [1.67, 5.25, 11.04], [1.2, 8.9, 11.04], [3.81, 1.31, 11.06], [3.76, 8.92, 11.06], [2.44, 3.67, 11.49], [2.03, 6.48, 12.34], [6.31, 8.31, 12.44], [1.34, 0.73, 12.47], [5.62, 2.57, 12.57], [5.21, 5.36, 13.51], [3.91, 0.06, 13.77], [3.83, 7.77, 13.83], [6.45, 0.15, 13.88], [5.97, 3.74, 13.92], [2.14, 0.24, 14.04], [2.62, 3.82, 14.08], [0.0, 6.7, 14.12], [0.08, 3.91, 14.19], [1.38, 9.12, 14.44], [1.79, 1.41, 15.38], [5.17, 3.25, 15.48], [2.49, 6.16, 15.52], [5.86, 8.0, 15.62], [6.27, 0.29, 16.56], [7.57, 5.49, 16.81], [7.65, 2.7, 16.88], [5.03, 5.58, 16.92], [5.51, 9.17, 16.96], [1.69, 5.67, 17.08], [1.21, 9.25, 17.12], [3.82, 1.64, 17.17], [3.74, 9.34, 17.23], [2.44, 4.05, 17.49], [2.03, 6.84, 18.43], [6.31, 8.68, 18.52], [1.34, 1.09, 18.56], [5.62, 2.93, 18.66], [5.21, 5.67, 19.69], [3.87, 0.62, 20.02], [3.86, 8.1, 19.97], [6.41, 0.5, 20.08], [6.1, 4.07, 19.94], [2.08, 0.57, 20.1], [2.67, 4.22, 20.15], [0.05, 7.01, 20.18], [0.21, 4.32, 19.87], [1.46, 9.37, 20.31], [1.53, 1.57, 21.53], [5.55, 3.4, 21.55], [2.58, 6.43, 21.7], [5.89, 8.41, 21.92], [6.16, 0.5, 22.68], [0.14, 5.6, 22.61], [7.62, 2.95, 23.09], [5.17, 5.94, 22.83], [5.27, 9.45, 23.33], [1.78, 5.85, 23.28], [0.93, 9.32, 22.92], [3.85, 1.89, 22.8], [3.52, 9.89, 23.22], [2.89, 4.28, 23.45], [1.97, 7.42, 24.31], [4.79, 7.92, 24.48], [1.56, 8.76, 44.57], [5.11, 8.76, 44.56], [7.16, 9.4, 43.94], [3.33, 0.99, 44.16], [5.13, 1.72, 43.68], [1.54, 1.71, 43.68], [7.16, 7.27, 43.58], [3.33, 9.48, 43.44], [0.91, 0.01, 42.54], [5.76, 0.01, 42.54], [1.91, 7.79, 41.9], [4.76, 7.79, 41.9], [7.16, 1.44, 41.25], [3.33, 10.17, 41.19], [5.23, 9.48, 40.82], [1.44, 9.48, 40.82], [7.16, 8.79, 40.54], [3.34, 6.95, 40.37], [0.92, 0.6, 39.67], [5.75, 0.62, 39.67], [1.92, 8.47, 39.03], [4.74, 8.5, 39.03], [7.16, 9.56, 38.33], [3.34, 0.9, 38.21], [5.25, 1.58, 37.9], [1.42, 1.58, 37.9], [7.15, 7.51, 37.59], [3.33, 9.34, 37.46], [0.92, 10.43, 36.76], [5.75, 10.4, 36.77], [1.92, 7.78, 36.09], [4.75, 7.81, 36.09], [7.16, 1.47, 35.39], [3.33, 10.13, 35.27], [5.25, 9.45, 34.95], [1.42, 9.45, 34.96], [7.17, 8.77, 34.64], [3.33, 6.94, 34.52], [0.92, 0.63, 33.83], [5.75, 0.6, 33.82], [1.92, 8.47, 33.15], [4.74, 8.5, 33.14], [7.16, 9.56, 32.45], [3.34, 0.9, 32.33], [5.25, 1.58, 32.01], [1.42, 1.58, 32.01], [7.15, 7.51, 31.7], [3.33, 9.34, 31.58], [0.92, 10.43, 30.88], [5.75, 10.4, 30.88], [1.93, 7.81, 30.22], [4.74, 7.8, 30.22], [7.16, 1.44, 29.55], [3.34, 10.17, 29.4], [5.22, 9.42, 29.07], [1.45, 9.43, 29.07], [7.16, 8.8, 28.77], [3.34, 6.91, 28.66], [0.97, 0.64, 27.99], [5.72, 0.62, 27.96], [1.92, 8.47, 27.28], [4.69, 8.47, 27.31], [7.18, 9.41, 26.59], [3.36, 1.4, 25.74], [5.39, 1.52, 26.23], [1.33, 1.52, 26.25], [7.15, 7.4, 25.95], [3.31, 9.35, 25.61], [1.14, 10.27, 25.27], [5.59, 10.26, 25.21], [1.56, 3.51, 44.57], [5.11, 3.51, 44.56], [7.16, 4.15, 43.94], [3.33, 6.24, 44.16], [5.13, 6.96, 43.68], [1.54, 6.96, 43.68], [7.16, 2.02, 43.58], [3.33, 4.23, 43.44], [0.91, 5.26, 42.54], [5.76, 5.26, 42.54], [1.91, 2.54, 41.9], [4.76, 2.54, 41.9], [7.16, 6.69, 41.25], [3.33, 4.92, 41.19], [5.23, 4.24, 40.82], [1.44, 4.23, 40.82], [7.16, 3.54, 40.54], [3.34, 1.7, 40.37], [0.92, 5.85, 39.67], [5.75, 5.87, 39.67], [1.92, 3.22, 39.03], [4.74, 3.25, 39.03], [7.16, 4.31, 38.33], [3.34, 6.15, 38.21], [5.25, 6.83, 37.9], [1.42, 6.83, 37.9], [7.15, 2.26, 37.59], [3.33, 4.09, 37.46], [0.92, 5.18, 36.76], [5.75, 5.16, 36.77], [1.92, 2.53, 36.09], [4.75, 2.56, 36.09], [7.16, 6.72, 35.39], [3.33, 4.88, 35.27], [5.25, 4.2, 34.95], [1.42, 4.2, 34.96], [7.17, 3.53, 34.64], [3.33, 1.69, 34.52], [0.92, 5.88, 33.83], [5.75, 5.85, 33.82], [1.92, 3.22, 33.15], [4.74, 3.25, 33.14], [7.16, 4.31, 32.45], [3.34, 6.15, 32.33], [5.25, 6.83, 32.01], [1.42, 6.83, 32.01], [7.15, 2.26, 31.7], [3.33, 4.09, 31.58], [0.92, 5.18, 30.88], [5.75, 5.16, 30.88], [1.93, 2.54, 30.24], [4.75, 2.53, 30.23], [7.15, 6.73, 29.52], [3.33, 4.84, 29.42], [5.27, 4.2, 29.1], [1.4, 4.2, 29.09], [7.16, 3.47, 28.74], [3.34, 1.76, 28.7], [0.91, 5.85, 28.03], [5.73, 5.86, 28.02], [1.95, 3.16, 27.36], [4.76, 3.16, 27.34], [7.1, 4.37, 26.6], [3.32, 6.15, 26.56], [5.24, 6.82, 26.13], [1.38, 6.77, 26.17], [7.19, 2.33, 25.67], [3.3, 4.16, 25.81], [1.12, 4.94, 25.23], [5.44, 4.92, 25.22]], "relaxed_positions_A": [[0.94, 0.41, 6.63], [4.83, 2.4, 6.75], [5.27, 5.27, 7.76], [3.7, 9.78, 7.36], [3.8, 7.31, 8.05], [6.05, 0.28, 7.58], [5.72, 3.52, 7.84], [1.97, 10.09, 7.85], [2.19, 2.6, 7.11], [0.02, 6.22, 8.28], [7.55, 3.46, 7.79], [1.31, 8.5, 8.42], [1.93, 0.83, 9.21], [5.3, 2.92, 9.5], [2.4, 5.77, 9.48], [5.89, 7.61, 9.54], [6.22, 10.44, 10.39], [7.56, 5.06, 10.7], [0.02, 2.29, 10.68], [4.98, 5.15, 10.85], [5.53, 8.81, 10.86], [1.67, 5.25, 11.04], [1.2, 8.9, 11.04], [3.81, 1.31, 11.06], [3.76, 8.92, 11.06], [2.44, 3.67, 11.49], [2.03, 6.48, 12.34], [6.31, 8.31, 12.44], [1.34, 0.73, 12.47], [5.62, 2.57, 12.57], [5.21, 5.36, 13.51], [3.91, 0.06, 13.77], [3.83, 7.77, 13.83], [6.45, 0.15, 13.88], [5.97, 3.74, 13.92], [2.14, 0.24, 14.04], [2.62, 3.82, 14.08], [0.0, 6.7, 14.12], [0.08, 3.91, 14.19], [1.38, 9.12, 14.44], [1.79, 1.41, 15.38], [5.17, 3.25, 15.48], [2.49, 6.16, 15.52], [5.86, 8.0, 15.62], [6.27, 0.29, 16.56], [7.57, 5.49, 16.81], [7.65, 2.7, 16.88], [5.03, 5.58, 16.92], [5.51, 9.17, 16.96], [1.69, 5.67, 17.08], [1.21, 9.25, 17.12], [3.82, 1.64, 17.17], [3.74, 9.34, 17.23], [2.44, 4.05, 17.49], [2.03, 6.84, 18.43], [6.31, 8.68, 18.52], [1.34, 1.09, 18.56], [5.62, 2.93, 18.66], [5.2, 5.67, 19.7], [3.87, 0.61, 20.01], [3.86, 8.13, 19.97], [6.42, 0.5, 20.08], [6.09, 4.07, 19.95], [2.08, 0.57, 20.11], [2.66, 4.27, 20.17], [0.04, 7.02, 20.17], [0.2, 4.32, 19.88], [1.45, 9.38, 20.29], [1.53, 1.57, 21.54], [5.56, 3.4, 21.56], [2.54, 6.51, 21.69], [5.9, 8.41, 21.87], [6.17, 0.5, 22.68], [0.12, 5.65, 22.61], [7.62, 2.98, 23.1], [5.15, 5.94, 22.78], [5.27, 9.44, 23.29], [1.76, 5.89, 23.27], [0.92, 9.33, 22.9], [3.86, 1.88, 22.8], [3.53, 9.86, 23.15], [2.85, 4.3, 23.35], [1.99, 7.45, 24.34], [4.84, 7.91, 24.46], [1.56, 8.73, 44.62], [5.1, 8.73, 44.62], [7.15, 9.37, 43.99], [3.33, 0.96, 44.21], [5.12, 1.68, 43.73], [1.53, 1.68, 43.74], [7.15, 7.24, 43.63], [3.33, 9.44, 43.49], [0.91, -0.02, 42.59], [5.75, -0.02, 42.59], [1.9, 7.76, 41.96], [4.75, 7.76, 41.96], [7.16, 1.41, 41.3], [3.33, 10.13, 41.24], [5.22, 9.45, 40.88], [1.43, 9.45, 40.88], [7.15, 8.76, 40.6], [3.33, 6.92, 40.43], [0.91, 0.57, 39.72], [5.74, 0.59, 39.73], [1.91, 8.44, 39.09], [4.74, 8.47, 39.08], [7.15, 9.53, 38.39], [3.34, 0.87, 38.27], [5.24, 1.55, 37.95], [1.41, 1.55, 37.95], [7.15, 7.48, 37.64], [3.33, 9.31, 37.52], [0.92, 10.4, 36.82], [5.74, 10.37, 36.82], [1.92, 7.75, 36.14], [4.74, 7.78, 36.15], [7.15, 1.44, 35.45], [3.32, 10.1, 35.32], [5.24, 9.42, 35.01], [1.41, 9.42, 35.01], [7.16, 8.74, 34.7], [3.33, 6.91, 34.58], [0.91, 0.6, 33.88], [5.74, 0.57, 33.88], [1.91, 8.44, 33.2], [4.74, 8.47, 33.2], [7.15, 9.53, 32.5], [3.34, 0.87, 32.38], [5.24, 1.55, 32.07], [1.41, 1.55, 32.07], [7.15, 7.48, 31.75], [3.33, 9.31, 31.63], [0.92, 10.4, 30.93], [5.74, 10.37, 30.94], [1.89, 7.77, 30.26], [4.77, 7.77, 30.25], [7.15, 1.39, 29.59], [3.33, 10.13, 29.42], [5.2, 9.4, 29.09], [1.45, 9.4, 29.09], [7.15, 8.84, 28.83], [3.34, 6.87, 28.67], [1.0, 0.61, 27.99], [5.67, 0.59, 27.95], [1.91, 8.45, 27.3], [4.72, 8.45, 27.31], [7.14, 9.4, 26.6], [3.34, 1.52, 25.64], [5.37, 1.52, 26.22], [1.31, 1.5, 26.24], [7.15, 7.32, 26.02], [3.31, 9.3, 25.57], [1.14, 10.26, 25.25], [5.53, 10.26, 25.19], [1.56, 3.48, 44.62], [5.1, 3.48, 44.62], [7.15, 4.12, 43.99], [3.33, 6.21, 44.21], [5.12, 6.93, 43.73], [1.53, 6.93, 43.74], [7.15, 1.99, 43.63], [3.33, 4.2, 43.49], [0.91, 5.23, 42.59], [5.75, 5.23, 42.59], [1.9, 2.51, 41.96], [4.75, 2.51, 41.96], [7.16, 6.66, 41.3], [3.33, 4.89, 41.24], [5.22, 4.2, 40.88], [1.43, 4.2, 40.88], [7.15, 3.51, 40.6], [3.33, 1.67, 40.43], [0.91, 5.82, 39.72], [5.74, 5.83, 39.73], [1.91, 3.19, 39.09], [4.74, 3.22, 39.08], [7.15, 4.28, 38.39], [3.34, 6.12, 38.27], [5.24, 6.8, 37.95], [1.41, 6.8, 37.95], [7.15, 2.23, 37.64], [3.33, 4.06, 37.52], [0.92, 5.15, 36.82], [5.74, 5.12, 36.82], [1.92, 2.5, 36.14], [4.74, 2.53, 36.15], [7.15, 6.69, 35.45], [3.32, 4.85, 35.32], [5.24, 4.17, 35.01], [1.41, 4.17, 35.01], [7.16, 3.49, 34.7], [3.33, 1.66, 34.58], [0.91, 5.85, 33.88], [5.74, 5.82, 33.88], [1.91, 3.19, 33.2], [4.74, 3.22, 33.2], [7.15, 4.28, 32.5], [3.34, 6.12, 32.38], [5.24, 6.8, 32.07], [1.41, 6.8, 32.07], [7.15, 2.23, 31.75], [3.33, 4.06, 31.63], [0.92, 5.15, 30.93], [5.74, 5.12, 30.94], [1.9, 2.5, 30.27], [4.76, 2.49, 30.26], [7.15, 6.72, 29.55], [3.33, 4.77, 29.42], [5.26, 4.17, 29.13], [1.39, 4.17, 29.13], [7.15, 3.46, 28.78], [3.33, 1.74, 28.71], [0.94, 5.83, 28.05], [5.7, 5.83, 28.04], [1.91, 3.14, 27.37], [4.77, 3.14, 27.36], [7.11, 4.37, 26.62], [3.33, 6.13, 26.54], [5.23, 6.78, 26.11], [1.39, 6.75, 26.18], [7.17, 2.29, 25.68], [3.29, 4.1, 25.76], [1.14, 4.94, 25.21], [5.43, 4.89, 25.18]], "largest_force_eV_per_A": 0.063}, "notes_on_the_results": {"warnings": ["Ba₂TiO₄'s bare levels, and so the dipole, are those of its partly filled plane, and may be far from a real surface's. So may the line-up, where the crystals hardly bond.", "In the slab of GdScO₃, the elements' potentials have shifted from the bulk's by amounts that differ by 0.32 eV, and their mean places its edges.", "The joined cell has rearranged, moving an atom of O in Ba₂TiO₄ by 1.9 Å, and another search could end elsewhere.", "Alone, the slab of Ba₂TiO₄ has rearranged, moving an atom of Ba by 1.3 Å. Its bare levels are that slab's, and the work is measured against it."]}, "run_times": ["structure search with the learned potential PET-MAD and D3 (224 atoms): 444 s on 16 vCPUs (Intel Xeon).", "r²SCAN+rVV10 potentials and edges of a bulk crystal in our DFT code (28 atoms): 15 s on 16 vCPUs (AMD EPYC).", "HSE06 band edges of a bulk crystal in our DFT code (28 atoms): 9 s on 60 vCPUs (AMD EPYC).", "r²SCAN+rVV10 potentials and edges of a bulk crystal in our DFT code (20 atoms): 10 s on 16 vCPUs (AMD EPYC).", "HSE06 band edges of a bulk crystal in our DFT code (20 atoms): 62 s on 60 vCPUs (AMD EPYC).", "r²SCAN+rVV10 relaxation of a slab in our DFT code, 3 runs (140 to 224 atoms): 454 to 3,868 s each on 16 vCPUs (AMD EPYC, Intel Xeon).", "r²SCAN+rVV10 single point of a slab in our DFT code, 2 runs (140 to 224 atoms): 459 to 1,688 s each on 16 vCPUs (AMD EPYC, Intel Xeon).", "r²SCAN+rVV10 relaxation of a slab in our DFT code (84 atoms): 57 s on 16 vCPUs (AMD EPYC).", "r²SCAN+rVV10 single point of a slab in our DFT code (84 atoms): 145 s on 16 vCPUs (Intel Xeon)."]}